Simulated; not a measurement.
{"series": "The (111) films of Nb (bcc)", "what_changes": "the thickness", "about": "These values are gathered from the members' own records, and the series may have further members that aren't given here. A pair of members is compared in the methods that have both. The methods disagree on it if two put it in opposite orders, each by more than any stated margin, and it's otherwise too close to tell if one is within that margin. Signs are counted likewise. A percentage is null where the mean size is within the margin. Agreement between methods doesn't show that they're right.", "quantities": [{"quantity": "the ballistic conductance per area along [10-1], in 1/(fΩ m²)", "methods_and_checks": ["Plane-wave DFT in VASP, for perfect, free-standing cuts through the crystal, relaxed in r²SCAN in their shortest repeat, and scaled to each other method's lattice. PBEsol+SOC has spin–orbit coupling. Sizes are nominal. The ballistic conductance counts the open channels at 300 K, and isn't a resistivity. It hasn't been checked against measurements."], "members": [{"member": "0.48 nm, of Nb5", "note": "It has moments in r²SCAN, unlike the bulk in these runs. r²SCAN tends to overestimate a metal's moments, so they may be too large or spurious. The methods differ by over half on the largest moment, which is part of their spread. In r²SCAN two starts ended in different states of the spins, and this is the lowest that we found.", "r²SCAN": 0.617, "PBEsol": 0.664, "RPBE": 0.638, "PBEsol+SOC": 0.665}, {"member": "0.67 nm, of Nb7", "note": "It has moments in r²SCAN, unlike the bulk in these runs. r²SCAN tends to overestimate a metal's moments, so they may be too large or spurious. The methods differ by over half on the largest moment, which is part of their spread.", "r²SCAN": 0.561, "PBEsol": 0.754, "RPBE": 0.726, "PBEsol+SOC": 0.753}, {"member": "1.15 nm, of Nb12", "note": "It has moments in r²SCAN, unlike the bulk in these runs. r²SCAN tends to overestimate a metal's moments, so they may be too large or spurious. The methods differ by over half on the largest moment, which is part of their spread.", "r²SCAN": 0.345, "PBEsol": 0.535, "RPBE": 0.479, "PBEsol+SOC": 0.539}, {"member": "1.82 nm, of Nb19", "note": "It has moments in r²SCAN, unlike the bulk in these runs. r²SCAN tends to overestimate a metal's moments, so they may be too large or spurious. The methods differ by over half on the largest moment, which is part of their spread.", "r²SCAN": 0.595, "PBEsol": 0.644, "RPBE": 0.64, "PBEsol+SOC": 0.631}, {"member": "2.97 nm, of Nb31", "note": "It has moments in r²SCAN, unlike the bulk in these runs. r²SCAN tends to overestimate a metal's moments, so they may be too large or spurious. The methods differ by over half on the largest moment, which is part of their spread. In r²SCAN two starts ended in different states of the spins, and this is the lowest that we found.", "r²SCAN": 0.693, "PBEsol": 0.749, "RPBE": 0.7, "PBEsol+SOC": 0.741}], "agreement": {"margin": 0.06, "all methods": {"on_each_member's_sign": {"agree": 5, "disagree": 0}, "on_each_pair's_order": {"agree": 5, "disagree": 0, "too_close_to_tell": 5}}, "PBEsol against r²SCAN": {"on_each_member's_sign": {"agree": 5, "disagree": 0}, "on_each_pair's_order": {"agree": 6, "disagree": 0, "too_close_to_tell": 4}, "mean_difference": 0.107, "mean_absolute_difference_as_percent_of_the_mean_size": 19.0, "mean_absolute_difference_in_changes_between_members_as_percent_of_their_mean_size": 57.6}, "RPBE against r²SCAN": {"on_each_member's_sign": {"agree": 5, "disagree": 0}, "on_each_pair's_order": {"agree": 5, "disagree": 0, "too_close_to_tell": 5}, "mean_difference": 0.0744, "mean_absolute_difference_as_percent_of_the_mean_size": 13.2, "mean_absolute_difference_in_changes_between_members_as_percent_of_their_mean_size": 57.0}, "PBEsol+SOC against r²SCAN": {"on_each_member's_sign": {"agree": 5, "disagree": 0}, "on_each_pair's_order": {"agree": 6, "disagree": 0, "too_close_to_tell": 4}, "mean_difference": 0.104, "mean_absolute_difference_as_percent_of_the_mean_size": 18.4, "mean_absolute_difference_in_changes_between_members_as_percent_of_their_mean_size": 61.2}}}, {"quantity": "the ballistic conductance per area along [1-21], in 1/(fΩ m²)", "methods_and_checks": ["Plane-wave DFT in VASP, for perfect, free-standing cuts through the crystal, relaxed in r²SCAN in their shortest repeat, and scaled to each other method's lattice. PBEsol+SOC has spin–orbit coupling. Sizes are nominal. The ballistic conductance counts the open channels at 300 K, and isn't a resistivity. It hasn't been checked against measurements."], "members": [{"member": "0.48 nm, of Nb5", "note": "It has moments in r²SCAN, unlike the bulk in these runs. r²SCAN tends to overestimate a metal's moments, so they may be too large or spurious. The methods differ by over half on the largest moment, which is part of their spread. In r²SCAN two starts ended in different states of the spins, and this is the lowest that we found.", "r²SCAN": 0.612, "PBEsol": 0.663, "RPBE": 0.638, "PBEsol+SOC": 0.664}, {"member": "0.67 nm, of Nb7", "note": "It has moments in r²SCAN, unlike the bulk in these runs. r²SCAN tends to overestimate a metal's moments, so they may be too large or spurious. The methods differ by over half on the largest moment, which is part of their spread.", "r²SCAN": 0.549, "PBEsol": 0.749, "RPBE": 0.725, "PBEsol+SOC": 0.746}, {"member": "1.15 nm, of Nb12", "note": "It has moments in r²SCAN, unlike the bulk in these runs. r²SCAN tends to overestimate a metal's moments, so they may be too large or spurious. The methods differ by over half on the largest moment, which is part of their spread.", "r²SCAN": 0.344, "PBEsol": 0.545, "RPBE": 0.482, "PBEsol+SOC": 0.548}, {"member": "1.82 nm, of Nb19", "note": "It has moments in r²SCAN, unlike the bulk in these runs. r²SCAN tends to overestimate a metal's moments, so they may be too large or spurious. The methods differ by over half on the largest moment, which is part of their spread.", "r²SCAN": 0.596, "PBEsol": 0.652, "RPBE": 0.639, "PBEsol+SOC": 0.637}, {"member": "2.97 nm, of Nb31", "note": "It has moments in r²SCAN, unlike the bulk in these runs. r²SCAN tends to overestimate a metal's moments, so they may be too large or spurious. The methods differ by over half on the largest moment, which is part of their spread. In r²SCAN two starts ended in different states of the spins, and this is the lowest that we found.", "r²SCAN": 0.697, "PBEsol": 0.757, "RPBE": 0.71, "PBEsol+SOC": 0.747}], "agreement": {"margin": 0.06, "all methods": {"on_each_member's_sign": {"agree": 5, "disagree": 0}, "on_each_pair's_order": {"agree": 6, "disagree": 1, "too_close_to_tell": 3}}, "PBEsol against r²SCAN": {"on_each_member's_sign": {"agree": 5, "disagree": 0}, "on_each_pair's_order": {"agree": 6, "disagree": 1, "too_close_to_tell": 3}, "mean_difference": 0.114, "mean_absolute_difference_as_percent_of_the_mean_size": 20.3, "mean_absolute_difference_in_changes_between_members_as_percent_of_their_mean_size": 57.7}, "RPBE against r²SCAN": {"on_each_member's_sign": {"agree": 5, "disagree": 0}, "on_each_pair's_order": {"agree": 6, "disagree": 1, "too_close_to_tell": 3}, "mean_difference": 0.0792, "mean_absolute_difference_as_percent_of_the_mean_size": 14.2, "mean_absolute_difference_in_changes_between_members_as_percent_of_their_mean_size": 57.0}, "PBEsol+SOC against r²SCAN": {"on_each_member's_sign": {"agree": 5, "disagree": 0}, "on_each_pair's_order": {"agree": 6, "disagree": 1, "too_close_to_tell": 3}, "mean_difference": 0.109, "mean_absolute_difference_as_percent_of_the_mean_size": 19.4, "mean_absolute_difference_in_changes_between_members_as_percent_of_their_mean_size": 61.5}}}, {"quantity": "the excess energy over the bulk and any surplus element, for the nominal surface, as a mean of both faces, in J/m²", "methods_and_checks": ["Plane-wave DFT in VASP, for perfect, free-standing cuts through the crystal, relaxed in r²SCAN in their shortest repeat, and scaled to each other method's lattice. PBEsol+SOC has spin–orbit coupling. Sizes are nominal. The ballistic conductance counts the open channels at 300 K, and isn't a resistivity. It hasn't been checked against measurements."], "members": [{"member": "0.48 nm, of Nb5", "note": "It has moments in r²SCAN, unlike the bulk in these runs. r²SCAN tends to overestimate a metal's moments, so they may be too large or spurious. The methods differ by over half on the largest moment, which is part of their spread. In r²SCAN two starts ended in different states of the spins, and this is the lowest that we found.", "r²SCAN": 2.48, "PBEsol": 2.63, "RPBE": 2.18}, {"member": "0.67 nm, of Nb7", "note": "It has moments in r²SCAN, unlike the bulk in these runs. r²SCAN tends to overestimate a metal's moments, so they may be too large or spurious. The methods differ by over half on the largest moment, which is part of their spread.", "r²SCAN": 2.52, "PBEsol": 2.64, "RPBE": 2.22}, {"member": "1.15 nm, of Nb12", "note": "It has moments in r²SCAN, unlike the bulk in these runs. r²SCAN tends to overestimate a metal's moments, so they may be too large or spurious. The methods differ by over half on the largest moment, which is part of their spread.", "r²SCAN": 2.46, "PBEsol": 2.6, "RPBE": 2.17}, {"member": "1.82 nm, of Nb19", "note": "It has moments in r²SCAN, unlike the bulk in these runs. r²SCAN tends to overestimate a metal's moments, so they may be too large or spurious. The methods differ by over half on the largest moment, which is part of their spread.", "r²SCAN": 2.48, "PBEsol": 2.61, "RPBE": 2.19}, {"member": "2.97 nm, of Nb31", "note": "It has moments in r²SCAN, unlike the bulk in these runs. r²SCAN tends to overestimate a metal's moments, so they may be too large or spurious. The methods differ by over half on the largest moment, which is part of their spread. In r²SCAN two starts ended in different states of the spins, and this is the lowest that we found.", "r²SCAN": 2.48, "PBEsol": 2.61, "RPBE": 2.18}], "agreement": {"margin": 0.03, "all methods": {"on_each_member's_sign": {"agree": 5, "disagree": 0}, "on_each_pair's_order": {"agree": 1, "disagree": 0, "too_close_to_tell": 9}}, "PBEsol against r²SCAN": {"on_each_member's_sign": {"agree": 5, "disagree": 0}, "on_each_pair's_order": {"agree": 1, "disagree": 0, "too_close_to_tell": 9}, "mean_difference": 0.134, "mean_absolute_difference_as_percent_of_the_mean_size": 5.4, "mean_absolute_difference_in_changes_between_members_as_percent_of_their_mean_size": null}, "RPBE against r²SCAN": {"on_each_member's_sign": {"agree": 5, "disagree": 0}, "on_each_pair's_order": {"agree": 3, "disagree": 0, "too_close_to_tell": 7}, "mean_difference": -0.296, "mean_absolute_difference_as_percent_of_the_mean_size": 11.9, "mean_absolute_difference_in_changes_between_members_as_percent_of_their_mean_size": null}}}]}